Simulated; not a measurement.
{"formula": "Ba8NiAu2", "space_group": "C2/m", "property": "magnetic ground state among collinear orders", "method": {"name": "r²SCAN", "program": "dft", "known_error": "On metals of V to Ni other than oxides and halides in our tests, it told rightly whether a magnet has a net moment or is an antiferromagnet in 82 of 96, made strong magnets' net moments 14% too large on average, and gave moments to 13 of 22 that have no magnetic order. Its competing phases and elements may have used any of our builds. Put on one zero, their energies agreed within 0.13 meV per atom in nine of ten, but about one magnetic run in fifty ended in another state."}, "notes": ["The moments are spins alone, and a site's is that within a sphere whose radius is about 0.4 of its atom's shortest bond.", "The values with spin–orbit coupling rest on a further run, with no atom moved and the spins started along c. All the others leave it out.", "r²SCAN can give a metal moments that are too large, or that the real one lacks, and can choose the wrong order."], "caution": "Some of these results are doubtful; see the notes after them.", "structure": {"cell": {"a": 14.015, "b": 10.13, "c": 7.867, "beta": 108.15}, "sites": [["Ba", "4i", 0.1333, 0, 0.7579], ["Ba", "4i", 0.424, 0, 0.2387], ["Ba", "8j", 0.1432, 0.2035, 0.2508], ["Ni", "2a", 0, 0, 0], ["Au", "4i", 0.311, 0, 0.5486]], "relaxed_in": "r²SCAN", "starting_structure": "a guess, made by putting other elements into a known structure and scaling its cell"}, "values": {"magnetic_order": "ferromagnetic", "kind_of_order_is_decided_in_this_method": false, "net_moment_μB_per_formula_unit": 0.1, "magnetisation_T": 0.002, "site_moments_μB": {"Ni": -0.09}, "spin_polarisation_at_fermi_level_percent": -10, "with_spin_orbit": {"net_spin_moment_μB_per_formula_unit": 0.12}, "without_it_on_the_same_k_points": {"net_spin_moment_μB_per_formula_unit": 0.11}, "list_of_orders": [{"order": "parallel spins", "energy_meV_per_magnetic_atom": 0}, {"order": "no moments", "energy_meV_per_magnetic_atom": 30}]}, "ground_state": {"method": "r²SCAN", "program": "dft", "energy_above_hull_meV_per_atom": 40}, "notes_on_the_results": {"notes": ["By their coarse meshes of k-points, the list's energies can be several meV off.", "The polarisation is averaged over about 0.1 eV, and is negative since it favours the minority spin.", "The magnetic order is undecided, since no order with opposed spins was tried. The values are for parallel spins.", "This is the lowest state found from two collinear starts. The list's distances and energies, per Ni, are from rougher runs with fewer k-points, on the structure relaxed from parallel spins. With the two compared states relaxed and with the full k-points, the best other state lies 24 meV per Ni higher."]}}